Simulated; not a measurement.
{"formula": "FrCmTe2", "space_group": "R-3m", "property": "altermagnetism and spin splitting", "method": {"name": "r²SCAN+rVV10", "program": "dft", "known_error": "Its classing of a given order agreed with a second analysis for all 137 antiferromagnets in our tests, so it is as sure as the calculated order and structure."}, "notes": ["These values belong to the calculated collinear order, which may well not be the real one, and another order would have others.", "The values leave out spin–orbit coupling.", "The remaining notes are on the crystal's structure and ground state.", "Nearly all the compounds of Cm and Fr from which the hull is built are copies of like elements' compounds, so a missing competing phase is likelier than usual.", "The gap in r²SCAN+rVV10 is typically 20 to 30% too narrow, by our tests.", "With spin–orbit coupling a gap in r²SCAN+rVV10 is usually too narrow, so it needn't be nearer the real one than the gap without.", "r²SCAN+rVV10 can choose the wrong magnetic order, or give one to a crystal that really has none."], "values": {"is_altermagnet": false, "largest_spin_moment_within_a_sphere_μB": 6.85}, "structure": {"cell": {"a": 4.585, "c": 27.121}, "sites": [["Fr", "3a", 0, 0, 0], ["Cm", "3b", 0, 0, 0.5], ["Te", "6c", 0, 0, 0.23]], "relaxed_in": "r²SCAN+rVV10", "starting_structure": "a guess, made by putting other elements into another crystal's structure, with its cell estimated from like compounds, by learned potentials and a fit to DFT's volumes"}, "ground_state": {"method": "r²SCAN+rVV10", "program": "dft", "energy_above_hull_meV_per_atom": 0, "magnetic_order": "antiferromagnetic"}, "notes_on_the_results": {"notes": ["In the calculated order, spins are opposed in 2/3 of the Cm–Cm pairs at 4.58 Å. The real crystal's pattern can be another.", "It isn't an altermagnet, since a translation takes one spin's atoms to the other's, which makes the two spins' bands the same at every k-point. None of the orders that were searched is one."]}}